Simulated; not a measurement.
{"formula": "LaNi3Sn2", "space_group": "P-62m", "property": "plasma frequency and Fermi velocity", "method": {"name": "r²SCAN", "program": "The DFT code and BoltzTraP2 26.3.1", "known_error": "In our tests on 28 metals, its plasma frequencies missed the measured ones by 13% in the median and were mostly too high, most of all in the magnets Fe and FeSn, at 1.7 and 2.6 times the measured."}, "notes": ["BoltzTraP2 interpolated the bands from 154 irreducible k-points. The sums over the Fermi surface are at 300 K, without spin–orbit coupling. The plasma frequency is Drude's, unscreened. All electrons are taken to have one mean free path λ, which isn't calculated. Correlations that make electrons heavier are left out."], "structure": {"cell": {"a": 9.397, "c": 4.318}, "sites": [["La", "1a", 0, 0, 0], ["La", "2d", "1/3", "2/3", 0.5], ["Ni", "3g", 0.2836, 0, 0.5], ["Ni", "6j", 0.1588, 0.7812, 0], ["Sn", "3f", 0.4553, 0, 0], ["Sn", "3g", 0.7369, 0, 0.5]], "relaxed_in": "r²SCAN", "starting_structure": "a guess, made by putting other elements into another crystal's structure, and relaxing or resizing it with learned potentials"}, "values": {"plasma_frequency_eV": 2.45, "rms_fermi_velocity_1e5_m_per_s": 2.69, "resistivity_times_mean_free_path_1e-16_ohm_m2": 24.1, "lowest_plasma_frequency_eV": 1.63, "highest_plasma_frequency_eV": 3.56, "resistivity_times_mean_free_path_along_best_axis_1e-16_ohm_m2": 12.3, "resistivity_times_mean_free_path_along_worst_axis_1e-16_ohm_m2": 46.1}, "ground_state": {"method": "r²SCAN", "program": "dft", "energy_above_hull_meV_per_atom": 34, "magnetic_order": "none"}, "notes_on_the_results": {"notes": ["The plasma frequency is 1.63 eV in the ab plane and 3.56 along c, with a root mean square of 2.45. On their own k-mesh, these sums have 0.58 states per eV and atom at the Fermi level.", "The resistivity times λ is 46.1 × 10⁻¹⁶ Ω m² in the ab plane and 12.3 along c, with a harmonic mean of 24.1."]}, "run_times": {"this_property": ["r²SCAN single point with band energies, 5 runs (18 atoms, 225 k-points): from 11 s (bands at 30 k-points) to 2.6 min (bands at 320 k-points) on 16 vCPUs, summing to 6.4 min.", "BoltzTraP2, band interpolation and Boltzmann transport, 3 runs (18 atoms, 10 bands): from 4 s (30 irreducible k-points) to 4 s (154 irreducible k-points) on 4 vCPUs (AMD EPYC), summing to 12 s.", "Together these used 1.7 vCPU-hours."]}}